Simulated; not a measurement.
{"series": "Thermal ALD from Ir(C2H4)2(acac) and O2 and then H2", "what_changes": "the film or its face", "about": "These values are gathered from the members' own records, and the series may have further members that aren't given here. A pair of members is compared in the methods that have both. The methods disagree on it if two put it in opposite orders, each by more than any stated margin, and it's otherwise too close to tell if one is within that margin. Signs are counted likewise. A percentage is null where the mean size is within the margin. Agreement between methods doesn't show that they're right.", "quantities": [{"quantity": "the lowest temperature at which the film grows, limited or not, in K", "methods_and_checks": ["Our own mean-field simulations of thermal ALD on one face of the film, every 25 °C from 50 to 650 °C, with rate constants from plane-wave DFT: rev-vdW-DF2's structures and vibrations, and each functional's single points. Doses are 10 Pa of the precursor for 2 s and 100 Pa of each co-reactant for 10 s. optB88-vdW is close kin to rev-vdW-DF2, and RPBE has no dispersion, which can give a molecule a false barrier to landing. The model has only the film's own surface and buries free carbon only where a quantity says so, so it can miss the decomposition that ends a real window. It assumes that by-products never return, so that an uphill cycle can run, that a dose of Si or B limits itself, and that just one layer of a compound film can react in a cycle, and mixes freely. It also assumes that H and a co-reactant's own species don't crowd the precursor's, though in DFT's layers they do. Many windows rest on that, so a note gives rev-vdW-DF2's value with shared crowding where it differs. Each cycle has its own list of steps, whose choice can change a carbon-bearing precursor's growth hundreds of times, and decide whether there is any. A full layer can jam, since a step's products need their whole size in it, which can give a false lack of growth. Growth can be very sensitive to those sizes: making one residue 7% smaller cut one cycle's a hundredfold, and giving fragments that differ only in H their own sizes, in place of one, moved some onsets by over 200 K, in several functionals alike. Growth counts as the film's where it's near its composition, the precursor doesn't go on depositing with its residues, and no one foreign solid stays favoured, with over one atom a nm² of its foreign elements on the face, through all the doses (in unlimited growth, the precursor's) of the last cycle, or of most of the last ones where they swing. One usually is after some dose, so a real film may be impure. Growth doesn't count as self-limited where a longer dose of the precursor, or of a co-reactant with Al or Zn, was found to raise the deposit steeply, to several layers. All four functionals put every checked deposition from a halide, a carbonyl or RuO4 too far uphill, by about half of its enthalpy's mean size, so a lack of growth, or etching, may be false even where they agree. This model missed our pass mark against published processes (70% of each outcome right, and temperatures within 50 K, better than guessing their median and 75% in order). So did an earlier version, whose cases guided its changes. It ran at its own doses, on flat faces, and is fitted to no case, but wasn't built blind to any. Growth counted, self-limited or not, at any temperature that the paper tried, unless one foreign solid stayed favoured. The figures are rev-vdW-DF2's. Its new cases are too few for a pass. Of 6 processes that grew the metal, it grew it in 3, but all of those are just old cases with one more dose. In 6 that grew an oxide or a nitride, it grew no metal, but nothing else either. For 7 precursors, its temperatures of decomposition were a mean 219 K from the published ones (42% of the absolute temperature; +162 K with its sign), or 120 K (23%; +40 K) if their carbon can become graphite, against 85 K for guessing their median. Many of the published ones are only upper bounds, and one is disputed. On the old cases, which are no test of the changes, it grew the metal in 19 of the 24 that did (RPBE in 4, and rev-vdW-DF2 in 2 if every adsorbate crowds every other), and wrongly in 3 of the 11 that didn't. It was off by 78 K (16%; +58 K) in 18 lowest reported temperatures of growth, against 47 K for guessing, and by 267 K (50%; +255 K) in 8 of decomposition, or 126 K (24%; +37 K) with graphite, against 86 K. Temperatures outside 50 to 650 °C count as those ends, and without graphite 9 of the 15 precursors didn't decompose below 650 °C. Most of the processes that grew the metal burn the ligands of Ru, Rh or Ir, and none confirms the model's growth from a chloride, or of a silicide or an aluminide. The model also missed our pass mark on published processes for Co, Cu, Ni, Pt, W and four nitrides, with no silicide or aluminide among them. They were listed beforehand, but the model was then changed after runs on closely related cycles, and a few weren't calculated. In rev-vdW-DF2 it grew the metal in 13 of 15 that did (7 if every adsorbate crowds every other, and 4 in RPBE), though two of those were only a Cu precursor's own decomposition. The count stayed at 13 until more of nitrogen's steps were added, which made it 14, but that came after these results had been seen, so the gain is no test. It grew the metal in just 2 of 12 more that had been set aside as poorer tests. It grew a conducting nitride in 2 of 10 that did, and only from 450 °C. Of 28 that gave an oxide, another nitride or nothing, it wrongly grew the conductor in 11 (4 with that crowding), and nothing in 14. With O₂ or O₃ as the only co-reactant, all 12 processes of Co, Cu, Ni and W really gave oxides, but it gave the metal in 7. It was off by a mean 122 K (23% of the absolute temperature; +89 K with its sign) in 11 lowest reported temperatures of growth, most of all on the nitrides, against 79 K for guessing their median. In 11 temperatures of decomposition, many only bounds and none on Cu or Ni, it was off by 264 K (51%; +264 K), or 135 K (26%; +84 K) with graphite, against 66 K. Those figures count as 650 °C the 2 that didn't grow below that, and the 7 that didn't decompose (1 with graphite)."], "members": [{"member": "Ir(100)", "note": "None up to 923 K in RPBE. With shared crowding, 448 K. The cycles already deposit from 323 K in rev-vdW-DF2 (solid C), and only the favouring of that solid keeps this from counting. How much of it would form wasn't calculated. At 225 °C rev-vdW-DF2 favours solid C after Ir(C2H4)2(acac), by 1.11 eV an atom; and IrO2 after O2, by 0.49 eV an atom. The model keeps such atoms on top, for another dose to remove, so a real film may be less pure, or that solid. As the precursor lands, a ligand already lets go of much of its hold on the metal, so its binding includes that, and its first barriers aren't those of the whole molecule. Whether a search finds such a form is partly chance, and can make similar precursors' binding differ by over 2 eV. The precursor's carbon has no sink in the model's main runs, so any that stays shuts the face, and limits the growth by assumption. A lack of deposition by the precursor alone, or a window's upper end, is therefore no sign that it's stable. In the other limit, if its carbon can also become graphite with no barrier, which may be too easy, the precursor alone first goes on depositing at 175 °C in rev-vdW-DF2. Only bare C atoms and chains become graphite, so any other fragments can jam the face, and delay that by over 100 K. IrO2 or IrO3 leaves as fast as its vapour pressure in the model allows at 325 to 650 °C in rev-vdW-DF2; 500 to 650 °C in r²SCAN+rVV10; 350 to 650 °C in optB88-vdW. That rate is an upper bound, and the pressure can be several powers of ten off, so any etching, onset or end of growth there is unsure. Up to 400 °C the film is etched as IrO3 in only some functionals (375 to 400 °C in rev-vdW-DF2; 400 °C in optB88-vdW; 50 to 400 °C in RPBE), so that may be their error. At 50 °C that gas's vapour pressure is about 1e-21 Pa in rev-vdW-DF2, 1e-30 Pa in r²SCAN+rVV10, 1e-22 Pa in optB88-vdW and 1e2 Pa in RPBE.", "rev-vdW-DF2": 373.0, "r²SCAN+rVV10": 373.0, "optB88-vdW": 348.0}, {"member": "Ir(111)", "note": "None up to 923 K in RPBE. With shared crowding, 573 K. At 250 °C rev-vdW-DF2 favours solid C after Ir(C2H4)2(acac), by 1.03 eV an atom; and IrO2 after O2, by 0.46 eV an atom. The model keeps such atoms on top, for another dose to remove, so a real film may be less pure, or that solid. The precursor's carbon has no sink in the model's main runs, so any that stays shuts the face, and limits the growth by assumption. A lack of deposition by the precursor alone, or a window's upper end, is therefore no sign that it's stable. In the other limit, if its carbon can also become graphite with no barrier, which may be too easy, the precursor alone first goes on depositing at 150 °C in rev-vdW-DF2. Only bare C atoms and chains become graphite, so any other fragments can jam the face, and delay that by over 100 K. IrO2 or IrO3 leaves as fast as its vapour pressure in the model allows at 325 to 650 °C in rev-vdW-DF2; 500 to 650 °C in r²SCAN+rVV10; 325 to 650 °C in optB88-vdW. That rate is an upper bound, and the pressure can be several powers of ten off, so any etching, onset or end of growth there is unsure. Up to 400 °C the film is etched as IrO3 in only some functionals (400 °C in rev-vdW-DF2; 50 to 400 °C in RPBE), so that may be their error. At 50 °C that gas's vapour pressure is about 1e-21 Pa in rev-vdW-DF2, 1e-30 Pa in r²SCAN+rVV10, 1e-22 Pa in optB88-vdW and 1e2 Pa in RPBE.", "rev-vdW-DF2": 398.0, "r²SCAN+rVV10": 398.0, "optB88-vdW": 448.0}, {"member": "Ir(211)", "note": "None up to 923 K in RPBE. With shared crowding, 498 K. At 250 °C rev-vdW-DF2 favours solid C after Ir(C2H4)2(acac), by 1.15 eV an atom; and IrO2 after O2, by 0.47 eV an atom. The model keeps such atoms on top, for another dose to remove, so a real film may be less pure, or that solid. In the model all sites are alike, and each fragment and top has the best place that was found, so on this face every site can act as the step's edge, and the terraces have no paths of their own. The precursor's carbon has no sink in the model's main runs, so any that stays shuts the face, and limits the growth by assumption. A lack of deposition by the precursor alone, or a window's upper end, is therefore no sign that it's stable. In the other limit, if its carbon can also become graphite with no barrier, which may be too easy, the precursor alone first goes on depositing at 200 °C in rev-vdW-DF2. Only bare C atoms and chains become graphite, so any other fragments can jam the face, and delay that by over 100 K. IrO2 or IrO3 leaves as fast as its vapour pressure in the model allows at 325 to 650 °C in rev-vdW-DF2; 500 to 650 °C in r²SCAN+rVV10; 325 to 650 °C in optB88-vdW. That rate is an upper bound, and the pressure can be several powers of ten off, so any etching, onset or end of growth there is unsure. Up to 400 °C the film is etched as IrO3 in only some functionals (400 °C in rev-vdW-DF2; 400 °C in optB88-vdW; 100 to 400 °C in RPBE), so that may be their error. At 100 °C that gas's vapour pressure is about 1e-16 Pa in rev-vdW-DF2, 1e-25 Pa in r²SCAN+rVV10, 1e-17 Pa in optB88-vdW and 1e3 Pa in RPBE.", "rev-vdW-DF2": 423.0, "r²SCAN+rVV10": 423.0, "optB88-vdW": 423.0}], "agreement": {"margin": 25.0, "all methods": {"on_each_member's_sign": {"agree": 3, "disagree": 0}, "on_each_pair's_order": {"agree": 1, "disagree": 0, "too_close_to_tell": 2}}, "r²SCAN+rVV10 against rev-vdW-DF2": {"on_each_member's_sign": {"agree": 3, "disagree": 0}, "on_each_pair's_order": {"agree": 1, "disagree": 0, "too_close_to_tell": 2}, "mean_difference": 0.0, "mean_absolute_difference_as_percent_of_the_mean_size": 0.0, "mean_absolute_difference_in_changes_between_members_as_percent_of_their_mean_size": 0.0}, "optB88-vdW against rev-vdW-DF2": {"on_each_member's_sign": {"agree": 3, "disagree": 0}, "on_each_pair's_order": {"agree": 1, "disagree": 0, "too_close_to_tell": 2}, "mean_difference": 8.33, "mean_absolute_difference_as_percent_of_the_mean_size": 6.3, "mean_absolute_difference_in_changes_between_members_as_percent_of_their_mean_size": 150.0}}}, {"quantity": "the lowest temperature at which one dose of the precursor by itself leaves a C atom a nm² in broken ligands, in K", "methods_and_checks": ["Our own mean-field simulations of thermal ALD on one face of the film, every 25 °C from 50 to 650 °C, with rate constants from plane-wave DFT: rev-vdW-DF2's structures and vibrations, and each functional's single points. Doses are 10 Pa of the precursor for 2 s and 100 Pa of each co-reactant for 10 s. optB88-vdW is close kin to rev-vdW-DF2, and RPBE has no dispersion, which can give a molecule a false barrier to landing. The model has only the film's own surface and buries free carbon only where a quantity says so, so it can miss the decomposition that ends a real window. It assumes that by-products never return, so that an uphill cycle can run, that a dose of Si or B limits itself, and that just one layer of a compound film can react in a cycle, and mixes freely. It also assumes that H and a co-reactant's own species don't crowd the precursor's, though in DFT's layers they do. Many windows rest on that, so a note gives rev-vdW-DF2's value with shared crowding where it differs. Each cycle has its own list of steps, whose choice can change a carbon-bearing precursor's growth hundreds of times, and decide whether there is any. A full layer can jam, since a step's products need their whole size in it, which can give a false lack of growth. Growth can be very sensitive to those sizes: making one residue 7% smaller cut one cycle's a hundredfold, and giving fragments that differ only in H their own sizes, in place of one, moved some onsets by over 200 K, in several functionals alike. Growth counts as the film's where it's near its composition, the precursor doesn't go on depositing with its residues, and no one foreign solid stays favoured, with over one atom a nm² of its foreign elements on the face, through all the doses (in unlimited growth, the precursor's) of the last cycle, or of most of the last ones where they swing. One usually is after some dose, so a real film may be impure. Growth doesn't count as self-limited where a longer dose of the precursor, or of a co-reactant with Al or Zn, was found to raise the deposit steeply, to several layers. All four functionals put every checked deposition from a halide, a carbonyl or RuO4 too far uphill, by about half of its enthalpy's mean size, so a lack of growth, or etching, may be false even where they agree. This model missed our pass mark against published processes (70% of each outcome right, and temperatures within 50 K, better than guessing their median and 75% in order). So did an earlier version, whose cases guided its changes. It ran at its own doses, on flat faces, and is fitted to no case, but wasn't built blind to any. Growth counted, self-limited or not, at any temperature that the paper tried, unless one foreign solid stayed favoured. The figures are rev-vdW-DF2's. Its new cases are too few for a pass. Of 6 processes that grew the metal, it grew it in 3, but all of those are just old cases with one more dose. In 6 that grew an oxide or a nitride, it grew no metal, but nothing else either. For 7 precursors, its temperatures of decomposition were a mean 219 K from the published ones (42% of the absolute temperature; +162 K with its sign), or 120 K (23%; +40 K) if their carbon can become graphite, against 85 K for guessing their median. Many of the published ones are only upper bounds, and one is disputed. On the old cases, which are no test of the changes, it grew the metal in 19 of the 24 that did (RPBE in 4, and rev-vdW-DF2 in 2 if every adsorbate crowds every other), and wrongly in 3 of the 11 that didn't. It was off by 78 K (16%; +58 K) in 18 lowest reported temperatures of growth, against 47 K for guessing, and by 267 K (50%; +255 K) in 8 of decomposition, or 126 K (24%; +37 K) with graphite, against 86 K. Temperatures outside 50 to 650 °C count as those ends, and without graphite 9 of the 15 precursors didn't decompose below 650 °C. Most of the processes that grew the metal burn the ligands of Ru, Rh or Ir, and none confirms the model's growth from a chloride, or of a silicide or an aluminide. The model also missed our pass mark on published processes for Co, Cu, Ni, Pt, W and four nitrides, with no silicide or aluminide among them. They were listed beforehand, but the model was then changed after runs on closely related cycles, and a few weren't calculated. In rev-vdW-DF2 it grew the metal in 13 of 15 that did (7 if every adsorbate crowds every other, and 4 in RPBE), though two of those were only a Cu precursor's own decomposition. The count stayed at 13 until more of nitrogen's steps were added, which made it 14, but that came after these results had been seen, so the gain is no test. It grew the metal in just 2 of 12 more that had been set aside as poorer tests. It grew a conducting nitride in 2 of 10 that did, and only from 450 °C. Of 28 that gave an oxide, another nitride or nothing, it wrongly grew the conductor in 11 (4 with that crowding), and nothing in 14. With O₂ or O₃ as the only co-reactant, all 12 processes of Co, Cu, Ni and W really gave oxides, but it gave the metal in 7. It was off by a mean 122 K (23% of the absolute temperature; +89 K with its sign) in 11 lowest reported temperatures of growth, most of all on the nitrides, against 79 K for guessing their median. In 11 temperatures of decomposition, many only bounds and none on Cu or Ni, it was off by 264 K (51%; +264 K), or 135 K (26%; +84 K) with graphite, against 66 K. Those figures count as 650 °C the 2 that didn't grow below that, and the 7 that didn't decompose (1 with graphite)."], "members": [{"member": "Ir(100)", "note": "Perhaps lower in rev-vdW-DF2, r²SCAN+rVV10, optB88-vdW and RPBE. As the precursor lands, a ligand already lets go of much of its hold on the metal, so its binding includes that, and its first barriers aren't those of the whole molecule. Whether a search finds such a form is partly chance, and can make similar precursors' binding differ by over 2 eV. The precursor's carbon has no sink in the model's main runs, so any that stays shuts the face, and limits the growth by assumption. A lack of deposition by the precursor alone, or a window's upper end, is therefore no sign that it's stable. In the other limit, if its carbon can also become graphite with no barrier, which may be too easy, the precursor alone first goes on depositing at 175 °C in rev-vdW-DF2. Only bare C atoms and chains become graphite, so any other fragments can jam the face, and delay that by over 100 K.", "rev-vdW-DF2": 323.0, "r²SCAN+rVV10": 323.0, "optB88-vdW": 323.0, "RPBE": 323.0}, {"member": "Ir(111)", "note": "None up to 923 K in RPBE. Perhaps lower in rev-vdW-DF2, r²SCAN+rVV10 and optB88-vdW. The precursor's carbon has no sink in the model's main runs, so any that stays shuts the face, and limits the growth by assumption. A lack of deposition by the precursor alone, or a window's upper end, is therefore no sign that it's stable. In the other limit, if its carbon can also become graphite with no barrier, which may be too easy, the precursor alone first goes on depositing at 150 °C in rev-vdW-DF2. Only bare C atoms and chains become graphite, so any other fragments can jam the face, and delay that by over 100 K.", "rev-vdW-DF2": 323.0, "r²SCAN+rVV10": 323.0, "optB88-vdW": 323.0}, {"member": "Ir(211)", "note": "Perhaps lower in rev-vdW-DF2, r²SCAN+rVV10, optB88-vdW and RPBE. In the model all sites are alike, and each fragment and top has the best place that was found, so on this face every site can act as the step's edge, and the terraces have no paths of their own. The precursor's carbon has no sink in the model's main runs, so any that stays shuts the face, and limits the growth by assumption. A lack of deposition by the precursor alone, or a window's upper end, is therefore no sign that it's stable. In the other limit, if its carbon can also become graphite with no barrier, which may be too easy, the precursor alone first goes on depositing at 200 °C in rev-vdW-DF2. Only bare C atoms and chains become graphite, so any other fragments can jam the face, and delay that by over 100 K.", "rev-vdW-DF2": 323.0, "r²SCAN+rVV10": 323.0, "optB88-vdW": 323.0, "RPBE": 323.0}], "agreement": {"margin": 25.0, "all methods but RPBE": {"on_each_member's_sign": {"agree": 3, "disagree": 0}, "on_each_pair's_order": {"agree": 0, "disagree": 0, "too_close_to_tell": 3}}, "all methods": {"on_each_member's_sign": {"agree": 3, "disagree": 0}, "on_each_pair's_order": {"agree": 0, "disagree": 0, "too_close_to_tell": 3}}, "r²SCAN+rVV10 against rev-vdW-DF2": {"on_each_member's_sign": {"agree": 3, "disagree": 0}, "on_each_pair's_order": {"agree": 0, "disagree": 0, "too_close_to_tell": 3}, "mean_difference": 0.0, "mean_absolute_difference_as_percent_of_the_mean_size": 0.0, "mean_absolute_difference_in_changes_between_members_as_percent_of_their_mean_size": null}, "optB88-vdW against rev-vdW-DF2": {"on_each_member's_sign": {"agree": 3, "disagree": 0}, "on_each_pair's_order": {"agree": 0, "disagree": 0, "too_close_to_tell": 3}, "mean_difference": 0.0, "mean_absolute_difference_as_percent_of_the_mean_size": 0.0, "mean_absolute_difference_in_changes_between_members_as_percent_of_their_mean_size": null}, "RPBE against rev-vdW-DF2": {"on_each_member's_sign": {"agree": 2, "disagree": 0}, "on_each_pair's_order": {"agree": 0, "disagree": 0, "too_close_to_tell": 1}, "mean_difference": 0.0, "mean_absolute_difference_as_percent_of_the_mean_size": 0.0, "mean_absolute_difference_in_changes_between_members_as_percent_of_their_mean_size": null}}}, {"quantity": "the lowest temperature at which the precursor by itself goes on depositing if its carbon can also become graphite with no barrier, in K", "methods_and_checks": ["Our own mean-field simulations of thermal ALD on one face of the film, every 25 °C from 50 to 650 °C, with rate constants from plane-wave DFT: rev-vdW-DF2's structures and vibrations, and each functional's single points. Doses are 10 Pa of the precursor for 2 s and 100 Pa of each co-reactant for 10 s. optB88-vdW is close kin to rev-vdW-DF2, and RPBE has no dispersion, which can give a molecule a false barrier to landing. The model has only the film's own surface and buries free carbon only where a quantity says so, so it can miss the decomposition that ends a real window. It assumes that by-products never return, so that an uphill cycle can run, that a dose of Si or B limits itself, and that just one layer of a compound film can react in a cycle, and mixes freely. It also assumes that H and a co-reactant's own species don't crowd the precursor's, though in DFT's layers they do. Many windows rest on that, so a note gives rev-vdW-DF2's value with shared crowding where it differs. Each cycle has its own list of steps, whose choice can change a carbon-bearing precursor's growth hundreds of times, and decide whether there is any. A full layer can jam, since a step's products need their whole size in it, which can give a false lack of growth. Growth can be very sensitive to those sizes: making one residue 7% smaller cut one cycle's a hundredfold, and giving fragments that differ only in H their own sizes, in place of one, moved some onsets by over 200 K, in several functionals alike. Growth counts as the film's where it's near its composition, the precursor doesn't go on depositing with its residues, and no one foreign solid stays favoured, with over one atom a nm² of its foreign elements on the face, through all the doses (in unlimited growth, the precursor's) of the last cycle, or of most of the last ones where they swing. One usually is after some dose, so a real film may be impure. Growth doesn't count as self-limited where a longer dose of the precursor, or of a co-reactant with Al or Zn, was found to raise the deposit steeply, to several layers. All four functionals put every checked deposition from a halide, a carbonyl or RuO4 too far uphill, by about half of its enthalpy's mean size, so a lack of growth, or etching, may be false even where they agree. This model missed our pass mark against published processes (70% of each outcome right, and temperatures within 50 K, better than guessing their median and 75% in order). So did an earlier version, whose cases guided its changes. It ran at its own doses, on flat faces, and is fitted to no case, but wasn't built blind to any. Growth counted, self-limited or not, at any temperature that the paper tried, unless one foreign solid stayed favoured. The figures are rev-vdW-DF2's. Its new cases are too few for a pass. Of 6 processes that grew the metal, it grew it in 3, but all of those are just old cases with one more dose. In 6 that grew an oxide or a nitride, it grew no metal, but nothing else either. For 7 precursors, its temperatures of decomposition were a mean 219 K from the published ones (42% of the absolute temperature; +162 K with its sign), or 120 K (23%; +40 K) if their carbon can become graphite, against 85 K for guessing their median. Many of the published ones are only upper bounds, and one is disputed. On the old cases, which are no test of the changes, it grew the metal in 19 of the 24 that did (RPBE in 4, and rev-vdW-DF2 in 2 if every adsorbate crowds every other), and wrongly in 3 of the 11 that didn't. It was off by 78 K (16%; +58 K) in 18 lowest reported temperatures of growth, against 47 K for guessing, and by 267 K (50%; +255 K) in 8 of decomposition, or 126 K (24%; +37 K) with graphite, against 86 K. Temperatures outside 50 to 650 °C count as those ends, and without graphite 9 of the 15 precursors didn't decompose below 650 °C. Most of the processes that grew the metal burn the ligands of Ru, Rh or Ir, and none confirms the model's growth from a chloride, or of a silicide or an aluminide. The model also missed our pass mark on published processes for Co, Cu, Ni, Pt, W and four nitrides, with no silicide or aluminide among them. They were listed beforehand, but the model was then changed after runs on closely related cycles, and a few weren't calculated. In rev-vdW-DF2 it grew the metal in 13 of 15 that did (7 if every adsorbate crowds every other, and 4 in RPBE), though two of those were only a Cu precursor's own decomposition. The count stayed at 13 until more of nitrogen's steps were added, which made it 14, but that came after these results had been seen, so the gain is no test. It grew the metal in just 2 of 12 more that had been set aside as poorer tests. It grew a conducting nitride in 2 of 10 that did, and only from 450 °C. Of 28 that gave an oxide, another nitride or nothing, it wrongly grew the conductor in 11 (4 with that crowding), and nothing in 14. With O₂ or O₃ as the only co-reactant, all 12 processes of Co, Cu, Ni and W really gave oxides, but it gave the metal in 7. It was off by a mean 122 K (23% of the absolute temperature; +89 K with its sign) in 11 lowest reported temperatures of growth, most of all on the nitrides, against 79 K for guessing their median. In 11 temperatures of decomposition, many only bounds and none on Cu or Ni, it was off by 264 K (51%; +264 K), or 135 K (26%; +84 K) with graphite, against 66 K. Those figures count as 650 °C the 2 that didn't grow below that, and the 7 that didn't decompose (1 with graphite)."], "members": [{"member": "Ir(100)", "note": "No temperature can be given in RPBE. With shared crowding, 473 K. As the precursor lands, a ligand already lets go of much of its hold on the metal, so its binding includes that, and its first barriers aren't those of the whole molecule. Whether a search finds such a form is partly chance, and can make similar precursors' binding differ by over 2 eV. The precursor's carbon has no sink in the model's main runs, so any that stays shuts the face, and limits the growth by assumption. A lack of deposition by the precursor alone, or a window's upper end, is therefore no sign that it's stable. In the other limit, if its carbon can also become graphite with no barrier, which may be too easy, the precursor alone first goes on depositing at 175 °C in rev-vdW-DF2. Only bare C atoms and chains become graphite, so any other fragments can jam the face, and delay that by over 100 K.", "rev-vdW-DF2": 448.0, "r²SCAN+rVV10": 448.0, "optB88-vdW": 448.0}, {"member": "Ir(111)", "note": "No temperature can be given in RPBE. With shared crowding, 448 K. The precursor's carbon has no sink in the model's main runs, so any that stays shuts the face, and limits the growth by assumption. A lack of deposition by the precursor alone, or a window's upper end, is therefore no sign that it's stable. In the other limit, if its carbon can also become graphite with no barrier, which may be too easy, the precursor alone first goes on depositing at 150 °C in rev-vdW-DF2. Only bare C atoms and chains become graphite, so any other fragments can jam the face, and delay that by over 100 K.", "rev-vdW-DF2": 423.0, "r²SCAN+rVV10": 473.0, "optB88-vdW": 423.0}, {"member": "Ir(211)", "note": "In the model all sites are alike, and each fragment and top has the best place that was found, so on this face every site can act as the step's edge, and the terraces have no paths of their own. The precursor's carbon has no sink in the model's main runs, so any that stays shuts the face, and limits the growth by assumption. A lack of deposition by the precursor alone, or a window's upper end, is therefore no sign that it's stable. In the other limit, if its carbon can also become graphite with no barrier, which may be too easy, the precursor alone first goes on depositing at 200 °C in rev-vdW-DF2. Only bare C atoms and chains become graphite, so any other fragments can jam the face, and delay that by over 100 K.", "rev-vdW-DF2": 473.0, "r²SCAN+rVV10": 498.0, "optB88-vdW": 498.0, "RPBE": 573.0}], "agreement": {"margin": 25.0, "all methods but RPBE": {"on_each_member's_sign": {"agree": 3, "disagree": 0}, "on_each_pair's_order": {"agree": 0, "disagree": 0, "too_close_to_tell": 3}}, "all methods": {"on_each_member's_sign": {"agree": 3, "disagree": 0}, "on_each_pair's_order": {"agree": 0, "disagree": 0, "too_close_to_tell": 3}}, "r²SCAN+rVV10 against rev-vdW-DF2": {"on_each_member's_sign": {"agree": 3, "disagree": 0}, "on_each_pair's_order": {"agree": 0, "disagree": 0, "too_close_to_tell": 3}, "mean_difference": 25.0, "mean_absolute_difference_as_percent_of_the_mean_size": 5.6, "mean_absolute_difference_in_changes_between_members_as_percent_of_their_mean_size": 100.0}, "optB88-vdW against rev-vdW-DF2": {"on_each_member's_sign": {"agree": 3, "disagree": 0}, "on_each_pair's_order": {"agree": 1, "disagree": 0, "too_close_to_tell": 2}, "mean_difference": 8.33, "mean_absolute_difference_as_percent_of_the_mean_size": 1.9, "mean_absolute_difference_in_changes_between_members_as_percent_of_their_mean_size": 50.0}}}, {"quantity": "the width of the film's window of self-limited growth up to 400 °C, in K (25 for each temperature in it)", "methods_and_checks": ["Our own mean-field simulations of thermal ALD on one face of the film, every 25 °C from 50 to 650 °C, with rate constants from plane-wave DFT: rev-vdW-DF2's structures and vibrations, and each functional's single points. Doses are 10 Pa of the precursor for 2 s and 100 Pa of each co-reactant for 10 s. optB88-vdW is close kin to rev-vdW-DF2, and RPBE has no dispersion, which can give a molecule a false barrier to landing. The model has only the film's own surface and buries free carbon only where a quantity says so, so it can miss the decomposition that ends a real window. It assumes that by-products never return, so that an uphill cycle can run, that a dose of Si or B limits itself, and that just one layer of a compound film can react in a cycle, and mixes freely. It also assumes that H and a co-reactant's own species don't crowd the precursor's, though in DFT's layers they do. Many windows rest on that, so a note gives rev-vdW-DF2's value with shared crowding where it differs. Each cycle has its own list of steps, whose choice can change a carbon-bearing precursor's growth hundreds of times, and decide whether there is any. A full layer can jam, since a step's products need their whole size in it, which can give a false lack of growth. Growth can be very sensitive to those sizes: making one residue 7% smaller cut one cycle's a hundredfold, and giving fragments that differ only in H their own sizes, in place of one, moved some onsets by over 200 K, in several functionals alike. Growth counts as the film's where it's near its composition, the precursor doesn't go on depositing with its residues, and no one foreign solid stays favoured, with over one atom a nm² of its foreign elements on the face, through all the doses (in unlimited growth, the precursor's) of the last cycle, or of most of the last ones where they swing. One usually is after some dose, so a real film may be impure. Growth doesn't count as self-limited where a longer dose of the precursor, or of a co-reactant with Al or Zn, was found to raise the deposit steeply, to several layers. All four functionals put every checked deposition from a halide, a carbonyl or RuO4 too far uphill, by about half of its enthalpy's mean size, so a lack of growth, or etching, may be false even where they agree. This model missed our pass mark against published processes (70% of each outcome right, and temperatures within 50 K, better than guessing their median and 75% in order). So did an earlier version, whose cases guided its changes. It ran at its own doses, on flat faces, and is fitted to no case, but wasn't built blind to any. Growth counted, self-limited or not, at any temperature that the paper tried, unless one foreign solid stayed favoured. The figures are rev-vdW-DF2's. Its new cases are too few for a pass. Of 6 processes that grew the metal, it grew it in 3, but all of those are just old cases with one more dose. In 6 that grew an oxide or a nitride, it grew no metal, but nothing else either. For 7 precursors, its temperatures of decomposition were a mean 219 K from the published ones (42% of the absolute temperature; +162 K with its sign), or 120 K (23%; +40 K) if their carbon can become graphite, against 85 K for guessing their median. Many of the published ones are only upper bounds, and one is disputed. On the old cases, which are no test of the changes, it grew the metal in 19 of the 24 that did (RPBE in 4, and rev-vdW-DF2 in 2 if every adsorbate crowds every other), and wrongly in 3 of the 11 that didn't. It was off by 78 K (16%; +58 K) in 18 lowest reported temperatures of growth, against 47 K for guessing, and by 267 K (50%; +255 K) in 8 of decomposition, or 126 K (24%; +37 K) with graphite, against 86 K. Temperatures outside 50 to 650 °C count as those ends, and without graphite 9 of the 15 precursors didn't decompose below 650 °C. Most of the processes that grew the metal burn the ligands of Ru, Rh or Ir, and none confirms the model's growth from a chloride, or of a silicide or an aluminide. The model also missed our pass mark on published processes for Co, Cu, Ni, Pt, W and four nitrides, with no silicide or aluminide among them. They were listed beforehand, but the model was then changed after runs on closely related cycles, and a few weren't calculated. In rev-vdW-DF2 it grew the metal in 13 of 15 that did (7 if every adsorbate crowds every other, and 4 in RPBE), though two of those were only a Cu precursor's own decomposition. The count stayed at 13 until more of nitrogen's steps were added, which made it 14, but that came after these results had been seen, so the gain is no test. It grew the metal in just 2 of 12 more that had been set aside as poorer tests. It grew a conducting nitride in 2 of 10 that did, and only from 450 °C. Of 28 that gave an oxide, another nitride or nothing, it wrongly grew the conductor in 11 (4 with that crowding), and nothing in 14. With O₂ or O₃ as the only co-reactant, all 12 processes of Co, Cu, Ni and W really gave oxides, but it gave the metal in 7. It was off by a mean 122 K (23% of the absolute temperature; +89 K with its sign) in 11 lowest reported temperatures of growth, most of all on the nitrides, against 79 K for guessing their median. In 11 temperatures of decomposition, many only bounds and none on Cu or Ni, it was off by 264 K (51%; +264 K), or 135 K (26%; +84 K) with graphite, against 66 K. Those figures count as 650 °C the 2 that didn't grow below that, and the 7 that didn't decompose (1 with graphite)."], "members": [{"member": "Ir(100)", "note": "With shared crowding, 200 K. The precursor's own deposition leaves 75 K of rev-vdW-DF2's window if its carbon can also become graphite with no barrier. At 225 °C rev-vdW-DF2 favours solid C after Ir(C2H4)2(acac), by 1.11 eV an atom; and IrO2 after O2, by 0.49 eV an atom. The model keeps such atoms on top, for another dose to remove, so a real film may be less pure, or that solid. As the precursor lands, a ligand already lets go of much of its hold on the metal, so its binding includes that, and its first barriers aren't those of the whole molecule. Whether a search finds such a form is partly chance, and can make similar precursors' binding differ by over 2 eV. The precursor's carbon has no sink in the model's main runs, so any that stays shuts the face, and limits the growth by assumption. A lack of deposition by the precursor alone, or a window's upper end, is therefore no sign that it's stable. In the other limit, if its carbon can also become graphite with no barrier, which may be too easy, the precursor alone first goes on depositing at 175 °C in rev-vdW-DF2. Only bare C atoms and chains become graphite, so any other fragments can jam the face, and delay that by over 100 K. IrO2 or IrO3 leaves as fast as its vapour pressure in the model allows at 325 to 650 °C in rev-vdW-DF2; 500 to 650 °C in r²SCAN+rVV10; 350 to 650 °C in optB88-vdW. That rate is an upper bound, and the pressure can be several powers of ten off, so any etching, onset or end of growth there is unsure. Up to 400 °C the film is etched as IrO3 in only some functionals (375 to 400 °C in rev-vdW-DF2; 400 °C in optB88-vdW; 50 to 400 °C in RPBE), so that may be their error. At 50 °C that gas's vapour pressure is about 1e-21 Pa in rev-vdW-DF2, 1e-30 Pa in r²SCAN+rVV10, 1e-22 Pa in optB88-vdW and 1e2 Pa in RPBE.", "rev-vdW-DF2": 275.0, "r²SCAN+rVV10": 325.0, "optB88-vdW": 325.0, "RPBE": 0.0}, {"member": "Ir(111)", "note": "With shared crowding, 75 K. The precursor's own deposition leaves 50 K of rev-vdW-DF2's window if its carbon can also become graphite with no barrier. At 250 °C rev-vdW-DF2 favours solid C after Ir(C2H4)2(acac), by 1.03 eV an atom; and IrO2 after O2, by 0.46 eV an atom. The model keeps such atoms on top, for another dose to remove, so a real film may be less pure, or that solid. The precursor's carbon has no sink in the model's main runs, so any that stays shuts the face, and limits the growth by assumption. A lack of deposition by the precursor alone, or a window's upper end, is therefore no sign that it's stable. In the other limit, if its carbon can also become graphite with no barrier, which may be too easy, the precursor alone first goes on depositing at 150 °C in rev-vdW-DF2. Only bare C atoms and chains become graphite, so any other fragments can jam the face, and delay that by over 100 K. IrO2 or IrO3 leaves as fast as its vapour pressure in the model allows at 325 to 650 °C in rev-vdW-DF2; 500 to 650 °C in r²SCAN+rVV10; 325 to 650 °C in optB88-vdW. That rate is an upper bound, and the pressure can be several powers of ten off, so any etching, onset or end of growth there is unsure. Up to 400 °C the film is etched as IrO3 in only some functionals (400 °C in rev-vdW-DF2; 50 to 400 °C in RPBE), so that may be their error. At 50 °C that gas's vapour pressure is about 1e-21 Pa in rev-vdW-DF2, 1e-30 Pa in r²SCAN+rVV10, 1e-22 Pa in optB88-vdW and 1e2 Pa in RPBE.", "rev-vdW-DF2": 250.0, "r²SCAN+rVV10": 300.0, "optB88-vdW": 175.0, "RPBE": 0.0}, {"member": "Ir(211)", "note": "With shared crowding, 175 K. The precursor's own deposition leaves 50 K of rev-vdW-DF2's window if its carbon can also become graphite with no barrier. At 250 °C rev-vdW-DF2 favours solid C after Ir(C2H4)2(acac), by 1.15 eV an atom; and IrO2 after O2, by 0.47 eV an atom. The model keeps such atoms on top, for another dose to remove, so a real film may be less pure, or that solid. In the model all sites are alike, and each fragment and top has the best place that was found, so on this face every site can act as the step's edge, and the terraces have no paths of their own. The precursor's carbon has no sink in the model's main runs, so any that stays shuts the face, and limits the growth by assumption. A lack of deposition by the precursor alone, or a window's upper end, is therefore no sign that it's stable. In the other limit, if its carbon can also become graphite with no barrier, which may be too easy, the precursor alone first goes on depositing at 200 °C in rev-vdW-DF2. Only bare C atoms and chains become graphite, so any other fragments can jam the face, and delay that by over 100 K. IrO2 or IrO3 leaves as fast as its vapour pressure in the model allows at 325 to 650 °C in rev-vdW-DF2; 500 to 650 °C in r²SCAN+rVV10; 325 to 650 °C in optB88-vdW. That rate is an upper bound, and the pressure can be several powers of ten off, so any etching, onset or end of growth there is unsure. Up to 400 °C the film is etched as IrO3 in only some functionals (400 °C in rev-vdW-DF2; 400 °C in optB88-vdW; 100 to 400 °C in RPBE), so that may be their error. At 100 °C that gas's vapour pressure is about 1e-16 Pa in rev-vdW-DF2, 1e-25 Pa in r²SCAN+rVV10, 1e-17 Pa in optB88-vdW and 1e3 Pa in RPBE.", "rev-vdW-DF2": 225.0, "r²SCAN+rVV10": 275.0, "optB88-vdW": 250.0, "RPBE": 0.0}], "agreement": {"margin": 25.0, "all methods but RPBE": {"on_each_member's_sign": {"agree": 3, "disagree": 0}, "on_each_pair's_order": {"agree": 1, "disagree": 0, "too_close_to_tell": 2}}, "all methods": {"on_each_member's_sign": {"agree": 0, "disagree": 0, "too_close_to_tell": 3}, "on_each_pair's_order": {"agree": 0, "disagree": 0, "too_close_to_tell": 3}}, "r²SCAN+rVV10 against rev-vdW-DF2": {"on_each_member's_sign": {"agree": 3, "disagree": 0}, "on_each_pair's_order": {"agree": 1, "disagree": 0, "too_close_to_tell": 2}, "mean_difference": 50.0, "mean_absolute_difference_as_percent_of_the_mean_size": 20.0, "mean_absolute_difference_in_changes_between_members_as_percent_of_their_mean_size": 0.0}, "optB88-vdW against rev-vdW-DF2": {"on_each_member's_sign": {"agree": 3, "disagree": 0}, "on_each_pair's_order": {"agree": 1, "disagree": 0, "too_close_to_tell": 2}, "mean_difference": 0.0, "mean_absolute_difference_as_percent_of_the_mean_size": 20.0, "mean_absolute_difference_in_changes_between_members_as_percent_of_their_mean_size": 250.0}, "RPBE against rev-vdW-DF2": {"on_each_member's_sign": {"agree": 0, "disagree": 0, "too_close_to_tell": 3}, "on_each_pair's_order": {"agree": 0, "disagree": 0, "too_close_to_tell": 3}, "mean_difference": -250.0, "mean_absolute_difference_as_percent_of_the_mean_size": 100.0, "mean_absolute_difference_in_changes_between_members_as_percent_of_their_mean_size": 100.0}}}]}